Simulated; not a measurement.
{"formula": "Gd3Lu5O12", "space_group": "P1", "property": "Bader charges", "method": {"name": "r²SCAN, with Bader's analysis of the density", "program": "our DFT code", "known_error": "In our tests on over 100 crystals, our DFT code's and VASP's mean charges of an element differed by 0.01 e in the median, and by about 0.3 e at most, in perchlorates, where our DFT code's match a calculation with all the electrons."}, "notes": ["A Bader charge is not an oxidation state: in a salt it's usually smaller, and in an alloy it also counts how the atoms share the space.", "Our own script averages the atoms' charges, and gives any maximum of the density on a bond between two like atoms of a non-metal or metalloid to those atoms.", "The remaining notes are on the crystal's structure and ground state.", "The gap in r²SCAN is typically 20 to 30% too narrow, by our tests.", "r²SCAN can choose the wrong magnetic order, or give one to a crystal that really has none."], "caution": "The crystal's structure or ground state is in some doubt; see the notes after the results.", "structure": {"cell": {"a": 9.098, "b": 9.115, "c": 9.116, "alpha": 109.52, "beta": 109.33, "gamma": 109.41}, "sites": [["Gd", "1a", 0, 0, 0], ["Gd", "1a", 0.0313, 0.7494, 0.2179], ["Gd", "1a", 0.2206, 0.9673, 0.6893], ["Gd", "1a", 0.2862, 0.4665, 0.2518], ["Gd", "1a", 0.5037, 0.9358, 0.4342], ["Gd", "1a", 0.7815, 0.4645, 0.7474], ["Lu", "1a", 0.0011, 0.4966, 0.5013], ["Lu", "1a", 0.2484, 0.2198, 0.4715], ["Lu", "1a", 0.2532, 0.7133, 0.9652], ["Lu", "1a", 0.4674, 0.6823, 0.7198], ["Lu", "1a", 0.5001, 0.4344, 0.9355], ["Lu", "1a", 0.5384, 0.2518, 0.2183], ["Lu", "1a", 0.716, 0.9679, 0.1826], ["Lu", "1a", 0.7508, 0.2173, 0.9698], ["Lu", "1a", 0.752, 0.7155, 0.4651], ["Lu", "1a", 0.9672, 0.1825, 0.7156], ["O", "1a", 0.0183, 0.2596, 0.995], ["O", "1a", 0.0181, 0.748, 0.9544], ["O", "1a", 0.0257, 0.4424, 0.7257], ["O", "1a", 0.2074, 0.4446, 0.4617], ["O", "1a", 0.2205, 0.2338, 0.7126], ["O", "1a", 0.2423, 0.6753, 0.1914], ["O", "1a", 0.2627, 0.7529, 0.7403], ["O", "1a", 0.2912, 0.2068, 0.237], ["O", "1a", 0.2944, 0.9968, 0.4805], ["O", "1a", 0.479, 0.9873, 0.1967], ["O", "1a", 0.4859, 0.1791, 0.9426], ["O", "1a", 0.4931, 0.6846, 0.9814], ["O", "1a", 0.5153, 0.4553, 0.696], ["O", "1a", 0.5196, 0.4908, 0.1973], ["O", "1a", 0.5303, 0.7273, 0.5177], ["O", "1a", 0.7104, 0.9461, 0.9248], ["O", "1a", 0.7131, 0.1831, 0.7032], ["O", "1a", 0.7398, 0.4769, 0.4938], ["O", "1a", 0.7667, 0.9564, 0.4331], ["O", "1a", 0.776, 0.4831, 0.0091], ["O", "1a", 0.7975, 0.2502, 0.2403], ["O", "1a", 0.9786, 0.6995, 0.4275], ["O", "1a", 0.979, 0.9849, 0.2443], ["O", "1a", 0.9814, 0.9431, 0.7308]], "relaxed_in": "r²SCAN", "starting_structure": "a guess, made by putting other elements into another crystal's structure, and relaxing or resizing it with learned potentials"}, "values": {"mean_charges_e": {"Gd": 2.11, "Lu": 2.19, "O": -1.44}, "mean_basin_volumes_Å3": {"Gd": 15.0, "Lu": 12.4, "O": 15.4}}, "ground_state": {"method": "r²SCAN", "program": "our DFT code", "energy_above_hull_meV_per_atom": 9, "magnetic_order": "ferrimagnetic", "kind_of_order_is_decided_in_this_method": false}, "notes_on_the_results": {"notes": ["The remaining notes are on the crystal's structure and ground state.", "The magnetic order is undecided, since the lowest states are too close to rank with confidence.", "The gap depends on the order: in r²SCAN and on the same k-points, another state, with opposed spins and no net moment, has a gap that is 0.05 eV wider."]}, "run_times": {"this_property": ["Our DFT code, r²SCAN single point with Bader charges (40 atoms, 4×4×4 k-mesh, spin-polarised): 8.2 min on 16 vCPUs (AMD EPYC)."]}}